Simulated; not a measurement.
{"series": "Adsorption of compounds of W on Ge(100)-(2×1), with one Cl on each dimer atom", "what_changes": "the ligands", "about": "These values are gathered from the members' own records, and the series may have further members that aren't given here. A pair of members is compared in the methods that have both. The methods disagree on it if two put it in opposite orders, each by more than any stated margin, and it's otherwise too close to tell if one is within that margin. Signs are counted likewise. A percentage is null where the mean size is within the margin. Agreement between methods doesn't show that they're right.", "quantities": [{"quantity": "adsorption energy, in eV", "methods_and_checks": ["Plane-wave PAW DFT, with one adsorbate in a periodic slab's cell. A learned potential proposed the poses, r²SCAN+rVV10 relaxed the best, and the other functionals took its lowest structure, which they relaxed again on metals and left as it was elsewhere, so another form may be lower in them. Each value is for the lowest structure found in which the adsorbate stays whole, counted from the clean slab and the free adsorbate, and is negative for binding. A member that reacted in every start, or in effect in its lowest structure, is missing. Reactions weren't searched for and no barrier was calculated, so a member with no remark on a lower product may be only metastable too. Members can also differ in their cell, as each one's coverage shows, and unlike surfaces in their slab's thickness and in how fully they're ended."], "members": [{"member": "WCl5", "note": "0.8 per nm²; W bonded to the surface's Cl at 2.63 Å; its class is unchecked against measurements", "r²SCAN+rVV10": -0.4, "rev-vdW-DF2": -0.37, "RPBE-D3": -0.21, "HSE06-D3": -0.53, "ωB97M-V": -0.45}, {"member": "WF6", "note": "0.8 per nm²; no bond to the surface; its class is unchecked against measurements", "r²SCAN+rVV10": -0.3, "rev-vdW-DF2": -0.18, "RPBE-D3": -0.19, "HSE06-D3": -0.29, "ωB97M-V": -0.29}, {"member": "W(CO)6", "note": "0.8 per nm²; no bond to the surface, reaching below the outermost atoms; its class is unchecked against measurements", "r²SCAN+rVV10": -0.5, "rev-vdW-DF2": -0.32, "RPBE-D3": -0.32, "HSE06-D3": -0.53, "ωB97M-V": -0.6}, {"member": "W(NtBu)2(NMe2)2", "note": "0.4 per nm²; no bond to the surface; its class is unchecked against measurements; its own record has a doubt", "r²SCAN+rVV10": -0.63, "rev-vdW-DF2": -0.55, "RPBE-D3": -0.57, "HSE06-D3": -0.65}], "agreement": {"margin": 0.05, "all methods": {"on_each_member's_sign": {"agree": 4, "disagree": 0}, "on_each_pair's_order": {"agree": 4, "disagree": 0, "too_close_to_tell": 2}}, "rev-vdW-DF2 against r²SCAN+rVV10": {"on_each_member's_sign": {"agree": 4, "disagree": 0}, "on_each_pair's_order": {"agree": 5, "disagree": 0, "too_close_to_tell": 1}, "mean_difference": 0.102, "mean_absolute_difference_as_percent_of_the_mean_size": 22.4, "mean_absolute_difference_in_changes_between_members_as_percent_of_their_mean_size": 45.0}, "RPBE-D3 against r²SCAN+rVV10": {"on_each_member's_sign": {"agree": 4, "disagree": 0}, "on_each_pair's_order": {"agree": 5, "disagree": 0, "too_close_to_tell": 1}, "mean_difference": 0.135, "mean_absolute_difference_as_percent_of_the_mean_size": 29.5, "mean_absolute_difference_in_changes_between_members_as_percent_of_their_mean_size": 42.2}, "HSE06-D3 against r²SCAN+rVV10": {"on_each_member's_sign": {"agree": 4, "disagree": 0}, "on_each_pair's_order": {"agree": 5, "disagree": 0, "too_close_to_tell": 1}, "mean_difference": -0.0425, "mean_absolute_difference_as_percent_of_the_mean_size": 10.4, "mean_absolute_difference_in_changes_between_members_as_percent_of_their_mean_size": 39.4}, "ωB97M-V against r²SCAN+rVV10": {"on_each_member's_sign": {"agree": 3, "disagree": 0}, "on_each_pair's_order": {"agree": 3, "disagree": 0}, "mean_difference": -0.0467, "mean_absolute_difference_as_percent_of_the_mean_size": 13.3, "mean_absolute_difference_in_changes_between_members_as_percent_of_their_mean_size": 55.0}}}]}